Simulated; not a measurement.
{"material": "amorphous Ge₃₁As₉Se₆₀", "family": "chalcogenide glasses", "design": {"Ge": 31, "As": 9, "Sb": 0, "Si": 0, "Ga": 0, "chalcogens": {"Se": 100}}, "nominal_atomic_percent": {"Ge": 31, "As": 9, "Se": 60.0}, "method": "One small cell of this glass, which a learned potential quenched from the melt. r²SCAN-D3 in the DFT code relaxed the atoms without spin, in a cell whose volume the potential had set, and HSE06 was run on the result. A gap lies between a cell's highest filled and lowest empty levels at Γ. The gap without tail states leaves about four orbitals per hundred atoms out of each band. The formation energy is from the elements' crystals, with no correction. The quench is many orders of magnitude faster than any real melt's, and the glass has no hydrogen or pores, so a deposited film may be denser or lighter. This composition may crystallise or unmix when it is really melted. In tests r²SCAN-D3 lowered the potential's resting cells by 20 to 75 meV/atom, so the potential's structures are approximate.", "check_against_measurements": "None of these values has been checked against measurements.", "atoms_in_the_cell": {"As": 8, "Ge": 25, "Se": 49}, "shows_crystalline_order": false, "formation_energy_ev_per_atom": -0.151, "r2scan_gap_ev": 1.084, "r2scan_gap_without_tail_states_ev": 1.56, "hse06_gap_ev": 1.515, "hse06_gap_without_tail_states_ev": 2.042, "relaxation": {"converged": true, "steps": 21, "energy_change_ev": -4.431, "largest_force_left_ev_per_angstrom": 0.056}, "structure_from_the_learned_potential": {"cubic_cell_side_angstrom": 13.554, "positions_angstrom": {"As": [[10.549, 2.243, 6.565], [13.046, 1.226, 9.018], [9.354, 2.731, 2.846], [2.186, 6.566, 3.25], [0.87, 5.252, 12.964], [3.276, 4.817, 13.436], [1.704, 11.664, 0.626], [2.706, 8.07, 10.698]], "Ge": [[2.301, 12.875, 4.045], [5.101, 8.405, 0.567], [8.315, 12.124, 1.495], [9.415, 4.355, 12.756], [8.749, 10.81, 11.528], [10.078, 0.804, 13.123], [0.728, 3.27, 2.807], [6.45, 9.645, 5.705], [11.366, 3.898, 1.958], [7.617, 3.723, 5.882], [10.374, 8.928, 5.226], [2.852, 3.394, 10.536], [0.096, 1.375, 5.998], [3.22, 8.053, 6.139], [11.863, 11.577, 0.215], [8.325, 9.469, 1.477], [7.953, 7.466, 8.237], [1.42, 7.685, 12.829], [5.226, 10.076, 11.445], [11.114, 9.788, 8.753], [8.482, 3.976, 9.807], [0.212, 8.296, 6.861], [5.228, 3.114, 8.544], [5.929, 12.38, 4.295], [13.056, 8.684, 2.08]], "Se": [[12.684, 4.718, 3.764], [2.865, 13.46, 1.693], [10.172, 7.7, 9.278], [11.916, 7.212, 5.805], [1.553, 9.584, 5.36], [5.21, 10.19, 3.718], [1.819, 1.919, 4.47], [5.057, 7.637, 11.741], [1.801, 6.57, 7.325], [0.154, 12.877, 12.804], [4.257, 6.855, 4.375], [10.748, 11.478, 10.432], [6.785, 0.123, 2.532], [10.471, 13.264, 1.819], [11.662, 0.931, 4.832], [10.522, 9.296, 2.823], [10.665, 10.815, 6.625], [10.559, 3.418, 10.882], [2.984, 10.445, 10.745], [7.138, 2.038, 9.504], [12.882, 8.75, 13.108], [7.707, 5.451, 11.523], [10.765, 0.694, 8.398], [7.003, 10.499, 9.905], [4.929, 9.053, 7.475], [0.602, 13.206, 7.515], [4.278, 0.032, 5.413], [9.158, 8.876, 12.824], [13.483, 11.197, 2.267], [0.824, 4.665, 10.623], [12.995, 2.352, 1.048], [8.178, 4.65, 3.724], [8.36, 2.581, 0.542], [2.888, 4.341, 2.306], [13.385, 3.153, 7.564], [13.474, 9.471, 8.906], [3.197, 2.543, 12.728], [6.857, 7.479, 1.822], [8.01, 12.857, 12.683], [5.288, 3.819, 6.27], [4.598, 4.915, 9.955], [7.448, 11.76, 6.027], [3.291, 1.749, 8.884], [5.468, 10.727, 0.168], [8.146, 7.897, 5.537], [10.707, 5.747, 0.595], [2.737, 8.203, 1.371], [8.313, 1.473, 5.943], [8.85, 5.023, 7.633]]}}, "structure_relaxed_by_dft": {"cubic_cell_side_angstrom": 13.554, "positions_angstrom": {"As": [[10.508, 2.115, 6.459], [12.488, 0.855, 9.237], [9.488, 2.957, 2.648], [2.383, 6.279, 3.477], [1.048, 5.087, 13.155], [3.501, 4.98, 0.128], [1.556, 11.844, 1.031], [2.468, 8.009, 10.966]], "Ge": [[2.234, 13.277, 4.397], [5.009, 7.884, 0.511], [8.169, 12.228, 1.18], [9.323, 4.544, 12.557], [8.627, 11.122, 11.329], [10.407, 1.059, 13.192], [0.769, 2.819, 2.825], [6.565, 9.76, 5.589], [11.398, 4.161, 1.635], [7.726, 3.757, 5.668], [10.568, 8.831, 5.355], [3.205, 3.735, 10.407], [0.111, 1.395, 6.372], [3.328, 8.17, 6.2], [11.826, 11.442, 0.626], [7.807, 9.652, 1.268], [7.812, 7.361, 8.213], [1.273, 7.575, 13.163], [5.772, 9.335, 10.928], [11.065, 9.82, 8.829], [8.388, 3.883, 9.639], [0.299, 8.326, 7.076], [5.224, 3.163, 8.167], [5.935, 12.393, 4.105], [13.149, 8.776, 2.657]], "Se": [[12.902, 4.898, 3.266], [2.757, 0.136, 2.029], [9.915, 7.86, 9.394], [12.074, 7.117, 6.051], [1.597, 9.704, 5.601], [5.261, 10.112, 3.633], [1.891, 2.294, 5.16], [4.37, 6.826, 11.954], [1.974, 6.687, 7.491], [0.02, 12.793, 13.015], [4.447, 6.95, 4.497], [10.842, 11.56, 10.448], [6.54, 0.121, 2.242], [10.284, 13.317, 1.815], [11.889, 0.923, 4.858], [10.645, 9.14, 3.043], [10.842, 10.779, 6.649], [10.424, 3.379, 10.762], [3.39, 10.158, 10.666], [7.005, 2.019, 9.245], [12.824, 8.683, 0.135], [7.535, 5.425, 11.259], [10.311, 0.502, 8.221], [7.021, 11.048, 9.608], [5.085, 9.28, 7.422], [0.439, 13.1, 7.81], [4.444, 13.502, 5.485], [8.978, 9.235, 12.696], [13.358, 11.37, 2.695], [1.03, 4.611, 10.8], [12.359, 2.565, 0.217], [8.504, 4.9, 3.721], [8.443, 2.731, 0.453], [3.053, 4.136, 2.691], [13.008, 2.931, 8.08], [13.38, 9.354, 9.154], [4.12, 3.027, 12.47], [6.377, 6.419, 1.487], [7.767, 13.006, 12.478], [5.394, 3.732, 5.87], [4.714, 5.214, 9.223], [7.738, 11.785, 5.583], [3.273, 1.973, 8.789], [5.564, 10.139, 0.025], [8.225, 7.925, 5.663], [10.589, 6.005, 0.301], [2.718, 7.997, 1.596], [8.329, 1.498, 5.626], [8.931, 4.971, 7.519]]}}, "run_times": ["a learned potential's quench at 0.5 K/ps in LAMMPS, 4 melts to a run, 4 runs (400 atoms): 6,231 to 6,327 s each on 4 vCPUs (AMD EPYC).", "a learned potential's quench of 6 small cells in LAMMPS (82 atoms): 485 s on 4 vCPUs (AMD EPYC).", "r²SCAN-D3 relaxation, 6 runs (79 to 82 atoms): 172 to 414 s each on 16 vCPUs (AMD EPYC, Intel Xeon).", "r²SCAN-D3 single point, 6 runs (79 to 82 atoms): 9 to 22 s each on 16 vCPUs (AMD EPYC, Intel Xeon).", "HSE06 single point, 6 runs (79 to 82 atoms): 30 to 63 s each on 16 vCPUs (AMD EPYC)."]}